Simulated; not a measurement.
{"series": "Adsorption of the fluoromethanes on bare wurtzite ZnO(10-10)", "what_changes": "the number of F", "about": "These values are gathered from the members' own records, and the series may have further members that aren't given here. A pair of members is compared in the methods that have both. The methods disagree on it if two put it in opposite orders, each by more than any stated margin, and it's otherwise too close to tell if one is within that margin. Signs are counted likewise. A percentage is null where the mean size is within the margin. Agreement between methods doesn't show that they're right.", "quantities": [{"quantity": "adsorption energy, in eV", "methods_and_checks": ["Plane-wave PAW DFT, with one adsorbate in a periodic slab's cell. A learned potential proposed the poses, r²SCAN+rVV10 relaxed the best, and the other functionals took its lowest structure, which they relaxed again on metals and left as it was elsewhere, so another form may be lower in them. Each value is for the lowest structure found in which the adsorbate stays whole, counted from the clean slab and the free adsorbate, and is negative for binding. A member that reacted in every start, or in effect in its lowest structure, is missing. Reactions weren't searched for and no barrier was calculated, so a member with no remark on a lower product may be only metastable too. Members can also differ in their cell, as each one's coverage shows, and unlike surfaces in their slab's thickness and in how fully they're ended."], "members": [{"member": "CH4", "note": "0.7 per nm²; no bond to the surface", "r²SCAN+rVV10": -0.32, "rev-vdW-DF2": -0.22, "RPBE-D3": -0.3, "HSE06-D3": -0.3, "ωB97M-V": -0.3}, {"member": "CHF3", "note": "0.7 per nm²; F partly bonded to the surface's Zn at 2.43 Å; its class is unchecked against measurements", "r²SCAN+rVV10": -0.62, "rev-vdW-DF2": -0.42, "RPBE-D3": -0.38, "HSE06-D3": -0.47, "ωB97M-V": -0.6}, {"member": "CF4", "note": "0.7 per nm²; no bond to the surface; its class is unchecked against measurements", "r²SCAN+rVV10": -0.34, "rev-vdW-DF2": -0.2, "RPBE-D3": -0.15, "HSE06-D3": -0.22, "ωB97M-V": -0.31}], "agreement": {"margin": 0.05, "all methods": {"on_each_member's_sign": {"agree": 3, "disagree": 0}, "on_each_pair's_order": {"agree": 2, "disagree": 0, "too_close_to_tell": 1}}, "rev-vdW-DF2 against r²SCAN+rVV10": {"on_each_member's_sign": {"agree": 3, "disagree": 0}, "on_each_pair's_order": {"agree": 2, "disagree": 0, "too_close_to_tell": 1}, "mean_difference": 0.147, "mean_absolute_difference_as_percent_of_the_mean_size": 34.4, "mean_absolute_difference_in_changes_between_members_as_percent_of_their_mean_size": 33.3}, "RPBE-D3 against r²SCAN+rVV10": {"on_each_member's_sign": {"agree": 3, "disagree": 0}, "on_each_pair's_order": {"agree": 2, "disagree": 0, "too_close_to_tell": 1}, "mean_difference": 0.15, "mean_absolute_difference_as_percent_of_the_mean_size": 35.2, "mean_absolute_difference_in_changes_between_members_as_percent_of_their_mean_size": 73.3}, "HSE06-D3 against r²SCAN+rVV10": {"on_each_member's_sign": {"agree": 3, "disagree": 0}, "on_each_pair's_order": {"agree": 2, "disagree": 0, "too_close_to_tell": 1}, "mean_difference": 0.0967, "mean_absolute_difference_as_percent_of_the_mean_size": 22.7, "mean_absolute_difference_in_changes_between_members_as_percent_of_their_mean_size": 43.3}, "ωB97M-V against r²SCAN+rVV10": {"on_each_member's_sign": {"agree": 3, "disagree": 0}, "on_each_pair's_order": {"agree": 2, "disagree": 0, "too_close_to_tell": 1}, "mean_difference": 0.0233, "mean_absolute_difference_as_percent_of_the_mean_size": 5.5, "mean_absolute_difference_in_changes_between_members_as_percent_of_their_mean_size": 3.3}}}]}